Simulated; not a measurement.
{"property": "ideal tensile strength", "host": "HfS2", "host_structure": "1T", "load": "tension along [0 0 0 1]", "series": ["Ideal strengths of 1T-HfS2", "The ideal strength of 1T crystals in tension along [0 0 0 1]"], "definition": "The crystal is stretched along [0 0 0 1], which is z, with its atoms and the other five stresses relaxed. The x axis is along [2 -1 -1 0]. The ideal strength is the first peak of the true stress against the engineering strain, along a path that keeps the cell's periodicity and the symmetry that the load leaves. It is an upper bound for a crystal with no defects, and real ones usually fail far below it.", "method": "r²SCAN+rVV10, rev-vdW-DF2 and optB88-vdW each relaxed the crystal and followed its own path, in VASP 6.6.1 (a patched build), in a cell of 3 atoms with 1,944 k-points and Gaussian smearing of 0.1 eV. All values are from plane waves to 600 eV and the PAW datasets Hf_sv_GW and S_h. Stresses were corrected for the basis's Pulay stress. An optimiser of ours relaxed whatever the load's symmetry leaves free, until what was left should change the stress by about 1% or 0.02 GPa, though a point, even the peak, can be some 6% high where the crystal is about to give way. The highest point was then nudged, within that symmetry, and relaxed again more tightly. A fall of under 2% or 0.03 GPa isn't counted as a peak. The peak is the highest calculated point, so its strain can be off by half a step, and its stress can be about 2% low. The runs had no spin. r²SCAN+rVV10's path was tested near its highest stress, and further back if it was unstable there. The test took the phonons by finite displacements (Phonopy), at the 8 wavevectors of a supercell of 24 atoms with 36 k-points, and long waves in every direction from the elastic constants under that stress. It misses instabilities at other wavevectors, and any that has healed by that strain. Wavevectors are in the conventional cell's reciprocal vectors. Gaps are those on the k-mesh. There is no spin–orbit coupling, zero-point motion or temperature.", "known_errors": "On the cases calculated so far, the main method missed its check against published measurements, most of them taken from abstracts or at second hand: the limit in tension should be at least the strength of the best whiskers, nanowires and sheets, and was 2.4 times that at the median of 31 axes. But it was over 10% below in 5, mostly fcc metals along [1 1 0], whose measurements are themselves doubtful. Over all, the order was right in 84% of the pairs whose measurements differ by over 30%. In a sample of cases, a finer k-mesh with less smearing moved most peaks by under 1%, but several metals' by up to 7%. Where a curve pauses, the mesh can also decide whether that pause counts as the first peak, and so change the value severalfold. Single points in a second code, our DFT code, on the same structures gave most peak stresses within 2%, and all over 1 GPa within 6%. ", "peak_stress_GPa": {"r2SCAN+rVV10": 1.49}, "strain_at_the_peak_percent": {"r2SCAN+rVV10": 10.0, "rev-vdW-DF2": 12.5, "optB88-vdW": 12.5}, "how_the_path_ends": {"r2SCAN+rVV10, rev-vdW-DF2 and optB88-vdW": "The stress passes through a smooth peak."}, "earlier_instability": "In r²SCAN+rVV10 no tested phonon or long wave is clearly unstable at a strain of 8.8%, where the stress is 98% of its highest.", "peak_stress_over_modulus_under_this_load_r2SCAN+rVV10": 0.041, "unstrained_crystal": {"space_group": "P-3m1 (164)", "conventional_cell_to_which_the_indices_refer": {"r2SCAN+rVV10": {"a_ang": 3.628, "c_ang": 5.874, "gamma": 120.0}, "rev-vdW-DF2": {"a_ang": 3.619, "c_ang": 5.846, "gamma": 120.0}, "optB88-vdW": {"a_ang": 3.64, "c_ang": 5.887, "gamma": 120.0}}, "modulus_under_this_load_from_the_elastic_constants_r2SCAN+rVV10_GPa": 37, "the_same_from_a_parabola_through_the_path's_first_three_points_r2SCAN+rVV10_GPa": 36, "structure_r2SCAN+rVV10": {"cell_ang": [[3.628, 0.0, 0.0], [-1.814, 3.142, 0.0], [0.0, 0.0, 5.874]], "atoms_ang": ["Hf 0.000 0.000 0.000", "S 0.000 2.095 1.437", "S 1.814 1.047 4.437"]}}, "path_r2SCAN+rVV10": {"columns": ["strain_percent", "stress_GPa", "energy_meV_per_atom", "volume_change_percent", "strain_along_x_percent", "strain_along_y_percent", "the_Hf–S_bond_that_stretches_most_ang", "space_between_layers_ang", "gap_eV"], "rows": ["0.0 | 0.0 | 0.0 | 0.0 | 0.0 | 0.0 | 2.54 | 3.0 | 1.32", "1.0 | 0.34 | 0.2 | 0.9 | 0.0 | 0.0 | 2.54 | 3.054 | 1.36", "2.5 | 0.74 | 1.3 | 2.3 | -0.1 | -0.1 | 2.541 | 3.137 | 1.42", "5.0 | 1.18 | 4.7 | 4.7 | -0.1 | -0.1 | 2.542 | 3.279 | 1.47", "7.5 | 1.38 | 9.3 | 7.2 | -0.1 | -0.1 | 2.542 | 3.424 | 1.48", "8.8 | 1.47 | 11.8 | 8.4 | -0.2 | -0.2 | 2.542 | 3.496 | 1.48", "10.0 | 1.49 | 14.3 | 9.6 | -0.2 | -0.2 | 2.542 | 3.569 | 1.48", "12.5 | 1.46 | 19.5 | 12.2 | -0.1 | -0.1 | 2.542 | 3.717 | 1.5", "15.0 | 1.37 | 24.4 | 14.7 | -0.1 | -0.1 | 2.542 | 3.865 | 1.52"]}, "tests_of_stability_r2SCAN+rVV10": {"columns": ["strain_percent", "lowest_phonon", "stiffness_of_the_softest_long_wave_GPa"], "rows": ["8.8 | 0.35 THz at q = (0, 0, 0.5) | 1.4"]}, "path_rev-vdW-DF2_strain_percent_and_stress_GPa": "0.0 -0.01; 1.0 0.35; 2.5 0.76; 5.0 1.22; 7.5 1.46; 8.8 1.55; 10.0 1.57; 12.5 1.6; 13.8 1.57; 15.0 1.53", "at_the_highest_stress_r2SCAN+rVV10": {"space_group": "P-3m1 (164)", "stresses_xx_yy_zz_yz_xz_xy_GPa_tension_positive": [-0.01, -0.01, 1.49, 0.0, 0.0, 0.0], "bonds_in_the_cell_with_their_lengths_unstrained_and_here_ang": ["6 Hf–S: 2.54 to 2.54"], "structure": {"cell_ang": [[3.622, 0.0, 0.0], [-1.811, 3.137, 0.0], [0.0, 0.0, 6.461]], "atoms_ang": ["Hf 0.000 0.000 0.000", "S 0.000 2.091 1.446", "S 1.811 1.046 5.015"]}}, "run_times": ["r²SCAN+rVV10 relaxation of the crystal, in VASP (3 atoms): 694 s on 16 vCPUs (Intel Xeon).", "r²SCAN+rVV10 relaxations along the path, in VASP (3 atoms): 758 s on 16 vCPUs (AMD EPYC).", "r²SCAN+rVV10 phonons and stiffness of the unstrained crystal, in VASP (24 atoms): 2,181 s on 32 vCPUs (AMD EPYC).", "r²SCAN+rVV10 phonons and stiffness of the strained crystal, in VASP (24 atoms): 1,399 s on 32 vCPUs (Intel Xeon).", "rev-vdW-DF2 relaxation of the crystal, in VASP (3 atoms): 163 s on 16 vCPUs (AMD EPYC).", "rev-vdW-DF2 relaxations along the path, in VASP (3 atoms): 680 s on 16 vCPUs (AMD EPYC).", "optB88-vdW relaxation of the crystal, in VASP (3 atoms): 194 s on 16 vCPUs (AMD EPYC).", "optB88-vdW relaxations along the path, in VASP (3 atoms): 618 s on 16 vCPUs (Intel Xeon)."]}